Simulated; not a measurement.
{"series": "S in conducting borides, oxides and phosphides, at vacancies", "what_changes": "the host", "about": "These values are gathered from the members' own records, and the series may have further members that aren't given here. A pair of members is compared in the methods that have both. The methods disagree on it if two put it in opposite orders, each by more than any stated margin, and it's otherwise too close to tell if one is within that margin. Signs are counted likewise. A percentage is null where the mean size is within the margin. Agreement between methods doesn't show that they're right.", "quantities": [{"quantity": "the static solution energy from the guest's element, with the removed atom going to its own pure element, in eV", "methods_and_checks": ["The guest's element is taken as S₂ gas, which is not its standard state. Calculated in VASP, in an ideal crystal, at r²SCAN's structures, which began from learned potentials' searches. The other methods are single points. We found no sound measurement for this sort of guest and host, so these values are unchecked."], "members": [{"member": "RuO₂ (O site)", "note": "Its own record lists a doubt.", "r²SCAN": 2.34, "r²SCAN+rVV10": 2.3, "PBEsol": 2.07, "RPBE": 2.06}, {"member": "RuO₂ (Ru site)", "note": "Its own record lists a doubt.", "r²SCAN": 2.09, "r²SCAN+rVV10": 1.95, "PBEsol": 1.52, "RPBE": 1.87}, {"member": "IrO₂ (Ir site)", "r²SCAN": 2.36, "r²SCAN+rVV10": 2.18, "PBEsol": 1.65, "RPBE": 2.09}, {"member": "IrO₂ (O site)", "r²SCAN": 1.83, "r²SCAN+rVV10": 1.78, "PBEsol": 1.68, "RPBE": 1.64}], "agreement": {"margin": 0.03, "all methods": {"on_each_member's_sign": {"agree": 4, "disagree": 0}, "on_each_pair's_order": {"agree": 3, "disagree": 1, "too_close_to_tell": 2}}, "r²SCAN+rVV10 against r²SCAN": {"on_each_member's_sign": {"agree": 4, "disagree": 0}, "on_each_pair's_order": {"agree": 5, "disagree": 0, "too_close_to_tell": 1}, "mean_difference": -0.102, "mean_absolute_difference_as_percent_of_the_mean_size": 4.8, "mean_absolute_difference_in_changes_between_members_as_percent_of_their_mean_size": 27.7}, "PBEsol against r²SCAN": {"on_each_member's_sign": {"agree": 4, "disagree": 0}, "on_each_pair's_order": {"agree": 3, "disagree": 1, "too_close_to_tell": 2}, "mean_difference": -0.425, "mean_absolute_difference_as_percent_of_the_mean_size": 19.7, "mean_absolute_difference_in_changes_between_members_as_percent_of_their_mean_size": 107.6}, "RPBE against r²SCAN": {"on_each_member's_sign": {"agree": 4, "disagree": 0}, "on_each_pair's_order": {"agree": 5, "disagree": 0, "too_close_to_tell": 1}, "mean_difference": -0.24, "mean_absolute_difference_as_percent_of_the_mean_size": 11.1, "mean_absolute_difference_in_changes_between_members_as_percent_of_their_mean_size": 17.4}}}, {"quantity": "the static binding energy of an interstitial guest to the vacancy, positive where they attract, in eV", "methods_and_checks": ["Calculated in VASP, in an ideal crystal, at r²SCAN's structures, which began from learned potentials' searches. The other methods are single points. We found no sound measurement for this sort of guest and host, so these values are unchecked."], "members": [{"member": "RuO₂ (O site)", "note": "Its own record lists a doubt.", "r²SCAN": 4.46, "r²SCAN+rVV10": 4.61, "PBEsol": 4.86, "RPBE": 4.31}, {"member": "RuO₂ (Ru site)", "note": "Its own record lists a doubt.", "r²SCAN": 4.54, "r²SCAN+rVV10": 4.77, "PBEsol": 4.55, "RPBE": 3.66}, {"member": "IrO₂ (Ir site)", "r²SCAN": 5.26, "r²SCAN+rVV10": 5.31, "PBEsol": 4.7, "RPBE": 4.07}, {"member": "IrO₂ (O site)", "r²SCAN": 5.5, "r²SCAN+rVV10": 5.42, "PBEsol": 5.12, "RPBE": 5.13}], "agreement": {"margin": 0.03, "all methods": {"on_each_member's_sign": {"agree": 4, "disagree": 0}, "on_each_pair's_order": {"agree": 4, "disagree": 2}}, "r²SCAN+rVV10 against r²SCAN": {"on_each_member's_sign": {"agree": 4, "disagree": 0}, "on_each_pair's_order": {"agree": 6, "disagree": 0}, "mean_difference": 0.0875, "mean_absolute_difference_as_percent_of_the_mean_size": 2.6, "mean_absolute_difference_in_changes_between_members_as_percent_of_their_mean_size": 26.8}, "PBEsol against r²SCAN": {"on_each_member's_sign": {"agree": 4, "disagree": 0}, "on_each_pair's_order": {"agree": 4, "disagree": 2}, "mean_difference": -0.132, "mean_absolute_difference_as_percent_of_the_mean_size": 6.8, "mean_absolute_difference_in_changes_between_members_as_percent_of_their_mean_size": 85.2}, "RPBE against r²SCAN": {"on_each_member's_sign": {"agree": 4, "disagree": 0}, "on_each_pair's_order": {"agree": 4, "disagree": 2}, "mean_difference": -0.647, "mean_absolute_difference_as_percent_of_the_mean_size": 13.1, "mean_absolute_difference_in_changes_between_members_as_percent_of_their_mean_size": 94.5}}}]}